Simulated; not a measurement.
{"film": "amorphous In–Zn oxide (In:Zn = 1:5)", "defect": "one added F", "series": "Added F atoms in amorphous In–Zn oxide (In:Zn = 1:5), from site to site", "method": "Plane-wave PAW DFT in our DFT code, at the one k-point (¼, ¼, ¼) and at the film's own fixed lattice. r²SCAN found the structures, with the middle of a smooth cutoff at 330 eV in the searches and then at 540 eV. HSE06, DD-PBE0 and HISS are single points at those structures, at 510 eV. DD-PBE0 has 1/ε∞ = 0.253 of exact exchange, by the film's calculated ε∞, and HISS is a double range-separated hybrid. An even number of electrons was relaxed without spin, and then tested for a lower magnetic state in r²SCAN, but not in the hybrids. \"HSE06, relaxed\" is no single point, but has each structure converged again in HSE06. At each charge DFT relaxed starting structures about the site. Where a first round of those gave a form of the wanted sort, with an even number of electrons, a learned potential proposed more. The lowest form of that sort was taken, which needn't be the lowest in the cell. Where hops were searched, it then settled, step by step, into any lower minimum that it reaches with its charge kept, either over less than 0.2 eV or, if that minimum is no hop away, by a way no higher than its lowest hop. The film wasn't annealed about it. Only the ion F⁻ was searched, between the film's atoms or in the place of an O that it pushes out. The first starts lay within about 3.5 Å of the chosen O, and were followed wherever they relaxed to. A hop moves the defect by over 1.5 Å, or changes which anions are bonded to each other. It keeps its charge all the way, and in r²SCAN has a barrier back of at least 0.15 eV. Ways on which the charge leaves for a band weren't aimed at, and don't count. A move of under 2.5 Å counts only if the ion both loses a metal and gains one. Changing places with an O was hardly searched. A hop may only cross the void that it's in, and leaving that can take several times as much, so the lowest doesn't show how mobile it is. A hop's barrier is r²SCAN's highest saddle over the start, with no zero-point energy or correction for images. Where it has several, those within 0.1 eV of that one were tested too, and some lower ones, as where its prefactor is large. Its rate adds the waiting time over any of them that lengthens the wait by a quarter or more in some method. An untested one may still be the slowest. A rate is along that one way, and counts no time in any minimum but the start. A hop's end may fall further. A single hop may be undone, so these aren't the activation energies of diffusion. Climbing-image nudged elastic bands (NEBs) ran towards the likeliest neighbouring minima. A saddle was sought at each hump, and any that converged was relaxed down both sides, until saddles, or NEBs with no hump, joined the two ends, or a few rounds had run. The lowest hops found are given, with each sort of end in turn. Rates are from harmonic transition-state theory with quantum modes and no thermal expansion, times Skodje and Truhlar's tunnelling factor for a parabolic barrier. A prefactor is one saddle's rate divided by exp(−barrier/kT), so it includes the zero-point energy, which the barrier leaves out. Every method's rate has r²SCAN's prefactor, in which any other mode within 15 cm⁻¹ of zero counts as 15. The modes are the whole cell's, at the lower cutoff. Structures and charges are r²SCAN's. A way that was still unjoined after a few rounds of NEBs was dropped, unless those put it under every joined hop, in which case more were run. In, Ga and Zn count as bonded to O, F or N within 2.65, 2.35 and 2.5 Å, and to Cl within 0.35 more. Two anions are bonded within 2.1 Å, or 2.3 with Cl. A metal's count of O leaves out an added O₂. Its bond to O is broken or made if it passes that length by 0.15 Å on both sides.", "film's_making": "The film is modelled by 6 cubic, periodic and stoichiometric cells of 150 atoms, with no surface and no hydrogen of their own. A learned potential cooled each from a melt, at 30 K/ps from 1,900 to 700 K, at no pressure. Most compositions were cooled more slowly, but those like this one then tend to crystallise. 2 more of this film's cells were dropped for beginning to crystallise. r²SCAN relaxed the cells to zero pressure, though a cube keeps a shear stress of about 1 GPa, and aged them: it put a vacancy (neutral, and +2) or a proton at each O, or a hydride beside each metal atom, relaxed, undid that and relaxed again, and kept any form that was over 0.04 eV lower with no O–O or metal–metal bond. A wider search can still find lower ones. A sputtered or ALD film isn't made so, and its structure may differ.", "known_errors": "At 14 sites of seven such defects in two compositions, r²SCAN's search was repeated with about twice the starts and paths. Two, of F and Cl in an O's place, found lower starts and hadn't ended. Of the others' 14 lowest barriers, eight stayed within 0.05 eV, and six fell, by 3 to 23%, so a lower hop is often missed. Converged again in cells four times as large, in r²SCAN at the lower cutoff, 13 barriers moved by 0.06 eV (root mean square; 4% of their mean), and one of them by about 20%. Another, which moves 26 atoms, didn't converge there. At the same structures, 94 r²SCAN barriers, none of them O₂'s, differed in VASP by 0.05 eV (root mean square; 4% of their mean), and the oxide ion's by 9%. Against the RPA at the same structures, 131 barriers of F, Cl, N₂ and the oxide ion differed by 8% in r²SCAN, 4% in HSE06, 5% in DD-PBE0 and 14% in HISS (root mean squares, over their mean of 1.3 eV). These defects' prefactors weren't tested, and nor was the harmonic approximation.", "lab_check": "We know of no measured barrier or rate that is surely this defect's, so these values are unchecked.", "cell": {"atoms": "In12 Zn60 O78", "side_Å": 12.24, "film's_density_g/cm³": 5.92}, "site": "cell 2, site 94, an O that was chosen at random, apart from its cell's others", "charges": [{"charge": "−1", "start": {"it_is": "a fluoride ion", "its_anions": [{"atom": "F", "its_metals_(and_how_many_O_each_has)": "Zn at 2.07 Å (4 O), Zn at 2.10 Å (4 O), Zn at 2.31 Å (4 O)", "Bader_charge_e": -0.81}]}, "search": "21 relaxations at neighbouring places, 19 NEBs and 20 saddles, some of which may be the same", "hops": [{"hop": "F moves to another place", "its_move_Å": 4.57, "its_metals": {"kept": "none", "lost": "Zn3", "gained": "Zn3"}, "saddles_on_the_way": 2, "film's_change": {"furthest_move": "F by 4.57 Å", "move_over_0.5_Å": "1 F"}, "saddle": {"its_unstable_mode_moves_most": "F", "its_anions": [{"atom": "F", "its_metals_(and_how_many_O_each_has)": "Zn at 1.94 Å (4 O), Zn at 2.06 Å (5 O), Zn at 2.29 Å (4 O), Zn at 2.45 Å (4 O)", "Bader_charge_e": -0.81}], "atoms_within_3.5_Å_of_the_moving_F_xyz": "F 0.00 0.00 0.00; Zn 1.75 0.73 -0.43; Zn -1.55 -0.65 1.20; Zn -1.16 1.00 -1.71; O -2.16 -0.42 -0.77; O 2.09 -0.84 0.86; Zn 0.89 -2.27 0.19; O 0.56 1.92 -1.69; O -0.38 0.15 2.87; O -0.45 -2.46 1.58; O 1.81 2.42 0.71; O -2.50 1.33 1.33; O -0.01 -2.89 -1.49; In 1.72 -0.21 2.83; In -1.70 -1.96 -2.18", "imaginary_wavenumber_cm⁻¹": 95}, "end": {"it_is": "a fluoride ion", "its_anions": [{"atom": "F", "its_metals_(and_how_many_O_each_has)": "Zn at 2.06 Å (4 O), Zn at 2.07 Å (4 O), Zn at 2.48 Å (5 O)", "Bader_charge_e": -0.81}]}, "end_over_the_start_eV": {"r²SCAN": 0.56, "HSE06": 0.57, "DD-PBE0": 0.57, "HISS": 0.58, "HSE06, relaxed": 0.56}, "barrier_eV": {"r²SCAN": 0.93, "HSE06": 0.97, "DD-PBE0": 0.97, "HISS": 1.02, "HSE06, relaxed": 0.97}, "barrier's_range_across_methods": {"eV": 0.09, "percent_of_their_mean": 10}, "zero-point_change_eV": -0.01, "rates": {"100 °C": {"prefactor_THz": 3.6, "log10_of_the_rate_per_second": {"r²SCAN": 0.0, "HSE06": -0.6, "DD-PBE0": -0.6, "HISS": -1.2, "HSE06, relaxed": -0.5}, "range_in_decades": 1.3}, "250 °C": {"prefactor_THz": 3.7, "log10_of_the_rate_per_second": {"r²SCAN": 3.6, "HSE06": 3.2, "DD-PBE0": 3.2, "HISS": 2.7, "HSE06, relaxed": 3.2}, "range_in_decades": 0.9}, "400 °C": {"prefactor_THz": 3.7, "log10_of_the_rate_per_second": {"r²SCAN": 5.6, "HSE06": 5.3, "DD-PBE0": 5.3, "HISS": 4.9, "HSE06, relaxed": 5.3}, "range_in_decades": 0.7}}}, {"hop": "F moves to another place", "its_move_Å": 4.23, "its_metals": {"kept": "none", "lost": "Zn3", "gained": "In2Zn3"}, "saddles_on_the_way": 2, "film's_change": {"furthest_move": "F by 4.23 Å", "move_over_0.5_Å": "1 F"}, "saddle": {"its_unstable_mode_moves_most": "F", "its_anions": [{"atom": "F", "its_metals_(and_how_many_O_each_has)": "Zn at 1.94 Å (3 O), Zn at 2.09 Å (4 O), In at 2.42 Å (5 O)", "Bader_charge_e": -0.82}], "atoms_within_3.5_Å_of_the_moving_F_xyz": "F 0.00 0.00 0.00; Zn -1.59 0.14 1.10; Zn 2.02 0.08 -0.53; O 0.86 -0.16 -2.20; In -0.78 1.12 -2.00; O 1.90 0.09 1.59; O -2.25 1.12 -0.45; O -1.04 -1.43 2.06; Zn 0.92 1.71 1.94; Zn 0.99 -1.54 2.06; O -1.06 1.83 1.95; Zn 0.90 -2.06 -2.11; O 0.71 2.59 -2.03; O 2.64 -1.76 -1.16", "imaginary_wavenumber_cm⁻¹": 104}, "end": {"it_is": "a fluoride ion", "its_anions": [{"atom": "F", "its_metals_(and_how_many_O_each_has)": "Zn at 2.15 Å (4 O), In at 2.25 Å (5 O), Zn at 2.43 Å (4 O), In at 2.43 Å (6 O), Zn at 2.48 Å (4 O)", "Bader_charge_e": -0.82}]}, "end_over_the_start_eV": {"r²SCAN": 0.54, "HSE06": 0.57, "DD-PBE0": 0.56, "HISS": 0.56, "HSE06, relaxed": 0.56}, "barrier_eV": {"r²SCAN": 1.48, "HSE06": 1.51, "DD-PBE0": 1.51, "HISS": 1.51, "HSE06, relaxed": 1.51}, "barrier's_range_across_methods": {"eV": 0.03, "percent_of_their_mean": 2}, "zero-point_change_eV": 0.03, "rates": {"100 °C": {"prefactor_THz": 1.1, "log10_of_the_rate_per_second": {"r²SCAN": -8.0, "HSE06": -8.3, "DD-PBE0": -8.3, "HISS": -8.3, "HSE06, relaxed": -8.3}, "range_in_decades": 0.3}, "250 °C": {"prefactor_THz": 1.3, "log10_of_the_rate_per_second": {"r²SCAN": -2.2, "HSE06": -2.4, "DD-PBE0": -2.4, "HISS": -2.4, "HSE06, relaxed": -2.4}, "range_in_decades": 0.2}, "400 °C": {"prefactor_THz": 1.4, "log10_of_the_rate_per_second": {"r²SCAN": 1.1, "HSE06": 0.9, "DD-PBE0": 0.9, "HISS": 0.9, "HSE06, relaxed": 0.9}, "range_in_decades": 0.2}}}], "barriers_of_the_other_hops_that_were_found,_in_r²SCAN_at_the_lower_cutoff_eV": [1.71, 1.86, 2.21]}], "note_on_the_runs": "A run of rough relaxations has up to four, with the time of all and the steps of the longest.", "run_times": ["rough r²SCAN relaxations of a search, in our DFT code, 6 runs (151 atoms): 154 to 545 s each on 4 vCPUs (AMD EPYC).", "rough r²SCAN bands, with their saddles and descents, in our DFT code, 19 runs (151 atoms): 321 to 2,479 s each on 4 vCPUs (AMD EPYC, AMD EPYC 9755, Intel Xeon).", "r²SCAN saddle search and single point, in our DFT code, 2 runs (151 atoms): 155 to 465 s each on 8 vCPUs (AMD EPYC, Intel Xeon).", "single points in HSE06, DD-PBE0, HISS, with the search for lower states, in our DFT code, 4 runs (151 atoms): 37 to 49 s each on one H100.", "HSE06 saddle search and single point, in our DFT code, 2 runs (151 atoms): 22 to 24 s each on one H100.", "r²SCAN relaxation and single point, in our DFT code, 2 runs (151 atoms): 140 to 147 s each on 8 vCPUs (AMD EPYC).", "HSE06 relaxation and single point, in our DFT code, 2 runs (151 atoms): 23 to 25 s each on one H100.", "the whole cell's rough r²SCAN force constants, by finite differences, in our DFT code, 3 runs (151 atoms): 148 to 152 s each on one H100."]}